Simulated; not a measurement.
{"material": "amorphous As₃₁Se₆₉", "family": "chalcogenide glasses", "design": {"Ge": 0, "As": 31, "Sb": 0, "Si": 0, "Ga": 0, "chalcogens": {"Se": 100}}, "nominal_atomic_percent": {"As": 31, "Se": 69.0}, "method": "One small cell of this glass, which a learned potential quenched from the melt. r²SCAN-D3 in the DFT code relaxed the atoms without spin, in a cell whose volume the potential had set, and HSE06 was run on the result. A gap lies between a cell's highest filled and lowest empty levels at Γ. The gap without tail states leaves about four orbitals per hundred atoms out of each band. The formation energy is from the elements' crystals, with no correction. The quench is many orders of magnitude faster than any real melt's, and the glass has no hydrogen or pores, so a deposited film may be denser or lighter. This composition may crystallise or unmix when it is really melted. In tests r²SCAN-D3 lowered the potential's resting cells by 20 to 75 meV/atom, so the potential's structures are approximate.", "check_against_measurements": "None of these values has been checked against measurements.", "atoms_in_the_cell": {"As": 24, "Se": 54}, "shows_crystalline_order": false, "formation_energy_ev_per_atom": -0.019, "r2scan_gap_ev": 1.432, "r2scan_gap_without_tail_states_ev": 1.792, "hse06_gap_ev": 1.979, "hse06_gap_without_tail_states_ev": 2.361, "relaxation": {"converged": true, "steps": 16, "energy_change_ev": -2.056, "largest_force_left_ev_per_angstrom": 0.05}, "structure_from_the_learned_potential": {"cubic_cell_side_angstrom": 13.354, "positions_angstrom": {"As": [[4.073, 4.428, 9.394], [12.301, 11.268, 5.004], [7.485, 10.621, 10.763], [9.575, 12.929, 9.075], [4.452, 8.135, 9.016], [0.122, 12.9, 0.599], [11.534, 1.765, 5.092], [10.293, 0.964, 1.809], [11.966, 8.54, 2.492], [4.342, 12.769, 3.153], [1.89, 10.346, 3.302], [6.309, 7.999, 3.282], [10.978, 4.784, 10.476], [5.462, 2.005, 7.185], [7.435, 7.387, 7.109], [6.762, 10.066, 0.59], [8.45, 3.341, 6.307], [2.136, 4.658, 4.203], [3.679, 9.874, 5.076], [12.513, 12.466, 10.483], [9.391, 6.595, 4.148], [10.571, 4.273, 0.376], [2.772, 3.064, 1.218], [0.491, 7.157, 12.846]], "Se": [[10.692, 2.949, 7.031], [10.97, 10.976, 9.315], [10.63, 12.937, 5.682], [3.87, 0.257, 6.666], [0.575, 4.373, 6.024], [9.353, 2.223, 13.309], [1.461, 10.394, 11.418], [1.06, 8.118, 5.863], [2.404, 2.352, 3.534], [7.665, 4.263, 8.482], [4.076, 7.689, 4.141], [6.169, 2.501, 2.767], [12.684, 9.12, 0.248], [5.63, 11.095, 4.307], [7.177, 5.764, 3.628], [9.737, 7.686, 2.0], [4.457, 5.653, 11.458], [9.888, 2.621, 3.552], [3.344, 1.051, 0.0], [3.004, 11.267, 9.858], [12.206, 6.824, 9.969], [12.627, 1.546, 1.671], [1.015, 12.386, 4.304], [2.066, 1.812, 6.753], [11.32, 1.088, 9.763], [8.611, 9.427, 12.535], [1.573, 1.797, 9.073], [5.959, 9.255, 7.491], [8.814, 8.547, 5.498], [12.43, 3.957, 12.204], [0.698, 9.023, 8.032], [11.346, 10.859, 2.834], [7.525, 1.094, 6.35], [8.759, 7.775, 9.109], [3.352, 11.196, 1.6], [0.462, 5.207, 2.509], [2.391, 8.269, 11.796], [3.915, 6.164, 7.721], [12.768, 6.418, 5.784], [6.149, 0.34, 1.809], [1.292, 0.755, 12.202], [8.395, 12.812, 11.201], [1.88, 6.729, 1.43], [7.681, 2.469, 9.983], [6.069, 7.107, 10.531], [1.701, 4.04, 9.797], [5.063, 3.912, 1.26], [5.695, 1.287, 9.496], [5.45, 10.856, 12.066], [5.756, 7.876, 0.921], [11.533, 12.294, 12.703], [1.813, 11.077, 7.82], [10.865, 7.412, 8.108], [9.409, 5.628, 12.099]]}}, "structure_relaxed_by_dft": {"cubic_cell_side_angstrom": 13.354, "positions_angstrom": {"As": [[4.182, 4.177, 9.367], [12.22, 11.135, 4.736], [7.477, 10.826, 10.861], [9.612, 12.794, 9.17], [4.437, 7.852, 8.961], [0.161, 13.085, 0.834], [11.579, 1.749, 5.187], [10.157, 1.085, 1.92], [11.963, 8.714, 2.118], [4.417, 12.776, 3.138], [2.014, 10.28, 3.506], [6.273, 8.123, 3.287], [10.685, 4.404, 10.443], [5.345, 1.84, 7.215], [7.711, 7.459, 7.22], [6.768, 9.941, 0.665], [8.305, 3.38, 6.233], [1.911, 4.757, 3.745], [3.726, 9.935, 5.324], [12.604, 12.464, 10.665], [9.44, 6.749, 4.207], [10.688, 4.392, 0.372], [3.171, 3.236, 0.959], [0.581, 7.342, 12.553]], "Se": [[10.474, 2.787, 7.091], [11.026, 10.832, 9.832], [10.744, 12.827, 5.6], [3.725, 0.14, 6.605], [0.428, 4.586, 5.666], [9.211, 2.496, 0.226], [1.824, 10.86, 11.734], [1.314, 8.16, 6.594], [2.531, 2.494, 3.19], [7.471, 3.959, 8.45], [4.167, 7.725, 4.379], [6.252, 2.337, 2.899], [12.218, 8.984, 13.104], [5.601, 11.258, 4.602], [7.214, 5.944, 3.768], [9.736, 7.677, 1.999], [4.246, 5.573, 11.358], [9.925, 2.705, 3.708], [3.462, 1.102, 13.257], [2.808, 11.214, 9.65], [12.18, 6.062, 9.529], [12.501, 1.597, 2.038], [0.959, 12.304, 4.358], [1.844, 1.522, 6.881], [11.473, 0.9, 9.486], [8.572, 9.441, 12.49], [1.633, 1.652, 9.244], [6.049, 9.138, 7.7], [8.901, 8.741, 5.525], [12.379, 3.826, 12.055], [13.136, 9.489, 8.014], [11.225, 10.976, 2.538], [7.294, 1.185, 5.949], [9.125, 8.023, 9.078], [3.385, 11.096, 1.732], [0.209, 5.183, 2.086], [2.61, 8.728, 12.316], [4.322, 5.819, 7.623], [13.243, 6.848, 5.266], [6.394, 0.175, 1.968], [1.242, 1.107, 12.507], [8.532, 12.969, 11.356], [1.587, 6.986, 1.319], [7.799, 1.986, 9.767], [5.931, 7.036, 10.668], [1.798, 3.929, 9.707], [5.537, 3.713, 1.156], [5.789, 0.751, 9.312], [5.497, 10.984, 12.23], [5.772, 7.771, 0.957], [11.574, 12.611, 12.849], [1.074, 11.414, 8.014], [10.918, 7.045, 7.83], [9.475, 5.697, 12.11]]}}, "run_times": ["a learned potential's quench at 0.5 K/ps in LAMMPS, 4 melts to a run, 4 runs (400 atoms): 4,259 to 4,380 s each on 4 vCPUs (Intel Xeon).", "a learned potential's quench of 6 small cells in LAMMPS (78 atoms): 221 s on 4 vCPUs (AMD EPYC).", "r²SCAN-D3 relaxation, 6 runs (77 to 83 atoms): 94 to 315 s each on 16 vCPUs (AMD EPYC, Intel Xeon).", "r²SCAN-D3 single point, 6 runs (77 to 83 atoms): 9 to 19 s each on 16 vCPUs (AMD EPYC, Intel Xeon).", "HSE06 single point, 6 runs (77 to 83 atoms): 28 to 68 s each on 16 vCPUs (AMD EPYC, Intel Xeon)."]}